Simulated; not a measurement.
{"material": "R-3m PdCoO₂(01-12) on F-43m InSb(100)", "family": "metals on semiconductors and insulators", "design": {"substrate": "InSb", "film": "PdCoO2", "fit": 1}, "method": "One abrupt interface between two stoichiometric slabs in vacuum, at 0 K, with the film strained to the substrate. Indices are on the axes of each space group's standard setting. Each crystal was relaxed beforehand in r²SCAN+rVV10 in VASP. The learned potential PET-MAD ranked its faces and endings, and with D3 chose the arrangement, and but for magnetic metals and some other magnets set the film's thinning and inner displacements and each slab's far face, which DFT holds as they are. r²SCAN+rVV10 in our DFT code (PAW, 480 eV, dipole correction) relaxed up to 6 Å on each side of the interface, and the same atoms of each slab alone, for up to three pairs of endings. The values are those of the pair whose joined cell has the lowest energy in that DFT, once their unlike far faces are allowed for. The joined cells have the same atoms, and what one far face costs more than another is taken from single points of the same method, on slabs as wide as one repeat of the ending, which have those far faces, as the potential relaxed them, under the same top. Band edges are those of the unstrained bulk crystals in HSE06, plus any spin–orbit shift, lined up by the atoms' potentials in each slab's middle, and followed to the interface along any field there. The spin–orbit shifts of InSb are HSE06's own, on that build. They're how far the whole zone's edges move, against the mean potential, when the coupling is turned on.", "check_against_measurements": {"summary": "The barriers were compared with published measurements on 249 pairs, whatever face was measured and with a pair's two barriers related by its measured gap, and were 0.45 eV off for electrons and 0.53 for holes (root mean square), with the largest misses on wide gaps. Their differences between two substrates under one metal beat predicting none, though for electrons only narrowly without the gaps of over 5 eV, but those between two metals on one substrate didn't: they were 0.44 eV off against 0.38, though 70% of those measured at 0.2 eV or more had the right sign. The works were compared with those of 62 pairs, mostly from liquid drops on ceramics or glass and then raised by 28% (the median by which the solid metals' calculated surface energies exceed their liquids' measured surface tensions), and were 0.76 J/m² too high on average, most of all on nitrides, SiC and diamond, and their differences were worse than predicting none (1.04 against 0.54 J/m²). The dipole is unchecked. Where two metals' barriers were calculated to differ by 0.65 eV or more, the measured difference was typically a third of that, so a ranking of metals is the calculation's, and may not hold in real contacts. The 25 electron barriers that were calculated at 0.6 eV or less, with 1.5 eV or more for holes, were 0.5 eV too low on average. About a fifth of the library was added after this comparison: most of its magnets, ordered alloys and semimetals, every crystal of over 24 atoms, and those with Pr, Nd or a noble gas. Eleven electron barriers with those metals, seven of them Cr's, were then 0.77 eV off, or 0.43 without Cr on BN, which was 2.2 eV too low. Three more were stopped unfinished.", "properties": {"electron barrier": {"bar": "missed, with an error in a change of substrate of 0.63 eV, against a bar of 0.40 and 1.31 for predicting no change", "least_change_taken_as_resolved": "0.65 eV"}, "hole barrier": {"bar": "missed, with an error in a change of substrate of 0.80 eV, against a bar of 0.40 and 1.71 for predicting no change", "least_change_taken_as_resolved": "0.8 eV"}}, "failed": {"a barrier's change between two metals on one substrate": "an error of 0.44 eV, against a bar of 0.40 and 0.38 for predicting no change", "work of separation": "an error in a change of 1.04 J/m², against a bar of 0.45 and 0.54 for predicting no change"}}, "known_limit": "Against measurements of liquid metals on crystals with a gap, this method's works of separation did worse than predicting no change. They are those of ideal, clean faces, and can be many times the measured ones, above all on diamond, SiC and nitrides. Our DFT code often warns that a k-mesh, which is shifted off Γ, lacks the crystal's symmetry. For 107 bulk crystals with that warning, the HSE06 gaps were within 0.1 eV of VASP's. Its effect on the slabs is untested.", "warnings": ["Nothing tests how far the two crystals would react in time, or whether this interface could be grown. Other faces, endings or oxygen contents can give very different values."], "caution": "Some of these results are doubtful; see the notes after them.", "substrate": {"formula": "InSb", "space_group": "F-43m", "lattice_lengths_A": [6.528, 6.528, 6.528], "face": "(100)", "cells_in_the_ending": 2, "outer_planes_before_relaxing": "Sb, In₂ at 1.6 Å", "on_the_relaxed_bare_face": "each element's outermost atom lies at a depth of 0.0 Å for Sb and 0.9 Å for In", "hse06_gap_eV": 0.06, "r2scan_rvv10_gap_without_spin_orbit_coupling_eV": 0.09, "spin_orbit_coupling_included": true, "bare_ionisation_energy_eV": null, "bare_electron_affinity_eV": null}, "film": {"formula": "PdCoO2", "space_group": "R-3m", "lattice_lengths_A": [2.817, 2.817, 17.74], "face": "(01-12)", "cells_in_the_ending": 1, "outer_planes_before_relaxing": "O, PdCo at 0.5 Å, O at 1.1 Å, O at 2.4 Å", "on_the_relaxed_bare_face": "each element's outermost atom lies at a depth of 0.0 Å for O, 0.6 Å for Co and 0.6 Å for Pd", "note": "The lattice lengths are the unstrained crystal's, and the bare levels the strained film's.", "bare_work_function_eV": 5.12}, "fit": "5 cells of PdCoO₂(01-12) on 4 of InSb(100), with [20-2-1] along [001], in 85.2 Å² and 156 atoms; the film is strained by +3.6% and −4.8% in the plane and +1.3% along its normal", "values": {"electron_barrier_eV": 0.1, "hole_barrier_eV": -0.04, "work_of_separation_J_per_m2": 1.18, "shortest_distance_across_A": 2.18, "interface_dipole_eV": null}, "standard_errors": {}, "definitions": {"electron_barrier_eV": "The substrate's conduction edge less the Fermi level.", "hole_barrier_eV": "The Fermi level less the substrate's valence edge.", "work_of_separation_J_per_m2": "The energy to part the interface into two relaxed slabs, with the film still strained.", "shortest_distance_across_A": "The shortest distance between an atom of the substrate and one of the film.", "interface_dipole_eV": "How far joining raises the film's levels against the substrate's, from where a common vacuum level puts them."}, "search": ["the learned potential PET-MAD, with D3's dispersion, relaxed 32 placings of 2 pairs of endings, and has a work of separation of 1.15 J/m² for this one", "InSb(100) is made neutral by a partly filled outer plane, and ends, before relaxing and in 2 cells of its face, in Sb, In₂ at 1.6 Å", "PdCoO₂ ends, before relaxing and in one cell of its face, in O, PdCo at 0.5 Å, O at 1.1 Å, O at 2.4 Å"], "other_endings": null, "bonding": "shortest distance across 2.18 Å (O–In, the film's atom first); contacts within 1.17 times their covalent radii and 0.7 Å of both atoms' shortest: O–In 2.3 per nm² at 2.18–2.42 Å, O–Sb 1.2 per nm² at 2.21 Å, Co–Sb 2.3 per nm² at 2.52–2.71 Å, Pd–Sb 2.3 per nm² at 2.61–2.70 Å, Co–In 3.5 per nm² at 2.73–3.09 Å, Pd–In 4.7 per nm² at 2.74–2.91 Å", "structure": {"cell_A": [[4.616, 4.616, 0.0], [-9.231, 9.231, 0.0], [0.0, 0.0, 48.0]], "symbols": "Sb In In Sb Sb In In Sb Sb In In Sb Sb In In Sb Sb In In Sb Sb In In Sb Sb In In Sb Sb In In Sb Sb In In Sb Sb In In Sb Sb In In Sb Sb In In Sb Sb In In Sb Sb In In Sb O Co Pd O O Co Pd O O Co Pd O O Co Pd O O Co Pd O O Co Pd O O Co Pd O O Co Pd O O Co Pd O O Co Pd O O Co Pd O O Co Pd O O Co Pd O O Co Pd O O Co Pd O O Co Pd O O Co Pd O O Co Pd O O Co Pd O O Co Pd O O Co Pd O O Co Pd O O Co Pd O O Co Pd O O Co Pd O", "substrate_atoms": 56, "positions_from_the_learned_potential_A": [[0.01, 2.3, 6.94], [0.0, 0.55, 9.04], [0.01, 4.05, 9.05], [2.31, 4.62, 10.57], [-2.3, 4.62, 10.57], [-2.29, 6.93, 12.23], [2.29, 6.93, 12.23], [0.0, 2.31, 13.85], [0.0, 6.92, 13.85], [-9.23, 9.23, 15.49], [0.0, 4.62, 15.49], [2.31, 4.62, 17.12], [-2.31, 4.62, 17.12], [-6.92, 11.54, 18.75], [-2.31, 2.31, 18.75], [-0.0, 2.31, 20.38], [0.0, 6.92, 20.38], [-9.23, 9.23, 22.01], [0.0, 4.62, 22.01], [2.31, 4.62, 23.64], [-2.31, 4.62, 23.64], [2.18, 2.3, 25.25], [2.27, 6.92, 25.32], [0.01, 2.5, 27.06], [0.05, 6.76, 27.1], [-9.08, 9.2, 28.21], [1.09, 4.65, 28.89], [-2.78, 4.14, 28.51], [-4.61, 6.92, 6.94], [-4.61, 5.17, 9.04], [-4.61, 8.66, 9.05], [-2.3, 9.24, 10.57], [-6.92, 9.23, 10.57], [-6.9, 11.54, 12.23], [-2.33, 11.54, 12.23], [-4.62, 6.92, 13.85], [-4.62, 11.54, 13.85], [-4.62, 4.62, 15.49], [-4.62, 9.23, 15.49], [-2.31, 9.23, 17.12], [-6.92, 9.23, 17.12], [-2.31, 6.92, 18.75], [-2.31, 11.54, 18.75], [-4.62, 6.92, 20.38], [-4.62, 11.54, 20.38], [-4.62, 4.62, 22.01], [-4.62, 9.23, 22.01], [-2.31, 9.23, 23.64], [-6.92, 9.23, 23.64], [-2.17, 6.91, 25.29], [-2.48, 11.56, 25.21], [-4.69, 7.04, 26.69], [-4.74, 11.38, 26.87], [-0.79, 9.76, 28.72], [-3.48, 9.19, 28.37], [-6.33, 8.25, 29.06], [-2.28, 11.11, 41.06], [-0.9, 10.04, 40.47], [-4.01, 10.54, 40.4], [-4.91, 7.16, 39.94], [-1.32, 9.89, 38.68], [-5.4, 7.0, 38.12], [-3.1, 9.3, 38.09], [-3.95, 5.94, 37.53], [-5.93, 6.82, 36.3], [-4.47, 5.77, 35.73], [-3.08, 10.84, 35.73], [-3.93, 7.49, 35.15], [-5.01, 5.59, 33.94], [-4.47, 7.3, 33.35], [-2.18, 9.62, 33.37], [-3.94, 9.02, 32.75], [-5.01, 7.09, 31.56], [-4.54, 8.81, 30.91], [-2.19, 11.07, 30.97], [-3.98, 10.51, 30.26], [-7.82, 9.27, 41.06], [-6.44, 8.19, 40.47], [-4.93, 13.31, 40.4], [-5.83, 9.93, 39.94], [-6.86, 8.05, 38.68], [-6.33, 9.76, 38.12], [-4.02, 12.07, 38.09], [-4.87, 8.71, 37.53], [-6.85, 9.59, 36.3], [-5.39, 8.54, 35.73], [-8.62, 8.99, 35.73], [-4.85, 10.25, 35.15], [-5.93, 8.36, 33.94], [-5.39, 10.08, 33.35], [-7.7, 7.76, 33.35], [-4.85, 11.8, 32.75], [-5.95, 9.93, 31.57], [-5.37, 11.61, 30.94], [-7.77, 9.38, 31.02], [-4.9, 13.34, 30.26], [0.49, 2.81, 41.06], [-7.36, 10.96, 40.47], [-1.24, 2.23, 40.4], [2.48, 3.47, 39.94], [1.45, 1.59, 38.68], [1.98, 3.3, 38.12], [-0.33, 0.99, 38.09], [-5.79, 11.48, 37.53], [1.46, 3.13, 36.3], [-6.31, 11.31, 35.73], [-0.31, 2.53, 35.73], [3.45, 3.79, 35.14], [-6.85, 11.13, 33.94], [2.92, 3.62, 33.33], [0.6, 1.31, 33.38], [3.45, 5.33, 32.74], [2.39, 3.43, 31.53], [2.91, 5.18, 30.9], [0.57, 2.83, 30.99], [-1.18, 2.24, 30.3], [-0.43, 5.58, 41.06], [0.95, 4.5, 40.47], [-2.16, 5.0, 40.4], [1.55, 6.24, 39.94], [0.52, 4.36, 38.68], [1.06, 6.07, 38.12], [-1.25, 3.76, 38.09], [2.51, 5.02, 37.53], [0.53, 5.9, 36.3], [1.99, 4.85, 35.73], [-1.24, 5.3, 35.73], [2.53, 6.56, 35.15], [1.47, 4.66, 33.93], [2.0, 6.39, 33.34], [-0.32, 4.07, 33.39], [-2.08, 3.48, 32.79], [1.48, 6.23, 31.54], [-2.58, 3.3, 30.91], [-0.32, 5.62, 31.02], [-2.06, 5.04, 30.35], [-1.35, 8.35, 41.06], [0.02, 7.27, 40.47], [-3.09, 7.77, 40.4], [-3.98, 4.39, 39.94], [-0.4, 7.12, 38.68], [0.13, 8.84, 38.12], [-2.17, 6.53, 38.09], [-3.03, 3.17, 37.53], [-0.39, 8.67, 36.3], [1.07, 7.61, 35.73], [-2.16, 8.07, 35.73], [-3.01, 4.72, 35.15], [0.54, 7.43, 33.94], [-3.54, 4.53, 33.34], [-1.25, 6.84, 33.37], [-3.02, 6.25, 32.76], [-4.07, 4.32, 31.54], [-3.54, 6.07, 30.94], [-1.28, 8.33, 31.02], [-3.08, 7.77, 30.28]], "relaxed_positions_A": [[0.01, 2.3, 6.94], [0.0, 0.55, 9.04], [0.01, 4.05, 9.05], [2.31, 4.62, 10.57], [-2.3, 4.62, 10.57], [-2.29, 6.93, 12.23], [2.29, 6.93, 12.23], [0.0, 2.31, 13.85], [0.0, 6.92, 13.85], [-9.23, 9.23, 15.49], [0.0, 4.62, 15.49], [2.31, 4.62, 17.12], [-2.31, 4.62, 17.12], [-6.92, 11.54, 18.75], [-2.31, 2.31, 18.75], [0.0, 2.31, 20.38], [0.0, 6.92, 20.38], [-9.23, 9.23, 22.01], [0.0, 4.62, 22.01], [2.31, 4.62, 23.64], [-2.31, 4.62, 23.64], [2.21, 2.28, 25.27], [2.24, 6.93, 25.34], [-0.01, 2.49, 27.01], [0.01, 6.77, 27.13], [-9.9, 9.3, 28.26], [1.01, 4.58, 28.81], [-2.82, 4.12, 28.52], [-4.61, 6.92, 6.94], [-4.61, 5.17, 9.04], [-4.61, 8.66, 9.05], [-2.3, 9.24, 10.57], [-6.92, 9.23, 10.57], [-6.9, 11.54, 12.23], [-2.33, 11.54, 12.23], [-4.62, 6.92, 13.85], [-4.62, 11.54, 13.85], [-4.62, 4.62, 15.49], [-4.62, 9.23, 15.49], [-2.31, 9.23, 17.12], [-6.92, 9.23, 17.12], [-2.31, 6.92, 18.75], [-2.31, 11.54, 18.75], [-4.62, 6.92, 20.38], [-4.62, 11.54, 20.38], [-4.62, 4.62, 22.01], [-4.62, 9.23, 22.01], [-2.31, 9.23, 23.64], [-6.92, 9.23, 23.64], [-2.18, 6.89, 25.3], [-2.52, 11.58, 25.24], [-4.69, 7.01, 26.67], [-4.76, 11.44, 26.96], [-0.85, 9.79, 28.73], [-3.54, 9.14, 28.36], [-6.38, 8.34, 29.05], [-2.25, 11.12, 41.07], [-0.87, 10.04, 40.47], [-3.98, 10.54, 40.41], [-4.88, 7.16, 39.95], [-1.29, 9.9, 38.69], [-5.37, 7.0, 38.12], [-3.07, 9.31, 38.09], [-3.92, 5.95, 37.54], [-5.9, 6.82, 36.31], [-4.44, 5.77, 35.74], [-3.05, 10.85, 35.74], [-3.9, 7.49, 35.16], [-4.96, 5.6, 33.94], [-4.42, 7.31, 33.35], [-2.13, 9.63, 33.37], [-3.88, 9.03, 32.76], [-4.96, 7.12, 31.57], [-4.47, 8.83, 30.91], [-2.13, 11.11, 30.99], [-3.91, 10.55, 30.3], [-7.79, 9.27, 41.07], [-6.41, 8.19, 40.47], [-4.9, 13.31, 40.41], [-5.8, 9.93, 39.95], [-6.83, 8.05, 38.69], [-6.3, 9.77, 38.12], [-3.99, 12.07, 38.09], [-4.84, 8.72, 37.54], [-6.82, 9.59, 36.31], [-5.36, 8.54, 35.74], [-8.59, 9.0, 35.74], [-4.82, 10.26, 35.16], [-5.88, 8.37, 33.94], [-5.34, 10.09, 33.36], [-7.65, 7.78, 33.36], [-4.8, 11.81, 32.76], [-5.88, 9.95, 31.58], [-5.3, 11.63, 30.97], [-7.7, 9.42, 31.04], [-4.82, 13.36, 30.31], [0.52, 2.81, 41.07], [-7.33, 10.96, 40.47], [-1.21, 2.23, 40.41], [2.51, 3.47, 39.95], [1.48, 1.59, 38.69], [2.01, 3.31, 38.12], [-0.3, 1.0, 38.09], [-5.76, 11.48, 37.54], [1.49, 3.13, 36.31], [-6.28, 11.31, 35.74], [-0.28, 2.54, 35.74], [3.49, 3.8, 35.16], [-6.8, 11.14, 33.94], [2.96, 3.63, 33.34], [0.64, 1.32, 33.38], [3.5, 5.34, 32.76], [2.44, 3.44, 31.55], [2.96, 5.18, 30.93], [0.62, 2.85, 31.02], [-1.11, 2.25, 30.32], [-0.4, 5.58, 41.07], [0.98, 4.5, 40.47], [-2.13, 5.0, 40.41], [1.59, 6.24, 39.95], [0.55, 4.36, 38.69], [1.09, 6.08, 38.12], [-1.22, 3.77, 38.09], [2.54, 5.02, 37.54], [0.56, 5.9, 36.31], [2.02, 4.85, 35.74], [-1.21, 5.31, 35.74], [2.56, 6.56, 35.16], [1.51, 4.67, 33.94], [2.04, 6.39, 33.35], [-0.27, 4.07, 33.4], [-2.03, 3.49, 32.8], [1.52, 6.23, 31.55], [-2.55, 3.3, 30.9], [-0.26, 5.61, 31.01], [-2.03, 5.05, 30.36], [-1.32, 8.35, 41.07], [0.06, 7.27, 40.47], [-3.06, 7.77, 40.41], [-3.95, 4.4, 39.95], [-0.37, 7.13, 38.69], [0.17, 8.85, 38.12], [-2.14, 6.54, 38.09], [-2.99, 3.18, 37.54], [-0.36, 8.67, 36.31], [1.1, 7.62, 35.74], [-2.13, 8.08, 35.74], [-2.98, 4.72, 35.16], [0.58, 7.44, 33.94], [-3.5, 4.53, 33.35], [-1.2, 6.85, 33.37], [-2.97, 6.26, 32.76], [-4.03, 4.33, 31.57], [-3.51, 6.06, 30.95], [-1.23, 8.34, 31.05], [-3.01, 7.76, 30.3]], "largest_force_eV_per_A": 0.067}, "notes_on_the_results": {"warnings": ["The slab of InSb carries a field, by which its levels are put 0.31 eV higher at the interface than in its middle. The values are less sure for that.", "InSb's bare levels, and so the dipole, are those of its partly filled plane, and may be far from a real surface's. So may the line-up, where the crystals hardly bond.", "Spin–orbit coupling may close or invert InSb's gap, so its edges may be out by a few tenths of an eV.", "A negative barrier's size isn't reliable, since the edges were corrected after the charge had settled, and the k-mesh misses the band's extremum. It means that there is little or no barrier, and that the other is about the gap.", "The joined cell has rearranged, moving an atom of Sb in InSb by 1.8 Å, and another search could end elsewhere.", "Alone, the slab of InSb has rearranged, moving an atom of In by 2.7 Å. Its bare levels are that slab's, and the work is measured against it.", "The comparison with measurements ranked the pairs of endings by their works of separation less the learned potential's costs of cutting their faces, and wasn't repeated with this ranking.", "The comparison with measurements had no search of the whole zone, and took every spin–orbit shift from r²SCAN, so it doesn't test how the edges of InSb are found here."], "why_null": "Values of bare_ionisation_energy_eV, bare_electron_affinity_eV, interface_dipole_eV and other_endings that aren't known to be sound are left out."}, "run_times": ["structure search with the learned potential PET-MAD and D3 (156 atoms): 367 s on 16 vCPUs (AMD EPYC).", "r²SCAN+rVV10 potentials and edges of a bulk crystal in our DFT code (2 atoms): 5 s on 16 vCPUs (AMD EPYC).", "HSE06 band edges of a bulk crystal in our DFT code (2 atoms): 6 s on 16 vCPUs (AMD EPYC).", "r²SCAN+rVV10 relaxation of a slab in our DFT code, 5 runs (56 to 156 atoms): 234 to 2,388 s each on 16 vCPUs (Intel Xeon).", "r²SCAN+rVV10 single point of a slab in our DFT code, 2 runs (156 atoms): 341 to 445 s each on 60 vCPUs (AMD EPYC, Intel Xeon).", "r²SCAN+rVV10 single point of a slab in our DFT code, 3 runs (56 to 100 atoms): 96 to 155 s each on 16 vCPUs (AMD EPYC).", "r²SCAN+rVV10 single points of two or three slabs that differ in their far faces, for the ranking, in our DFT code (28 to 32 atoms): 50 s on 16 vCPUs (Intel Xeon).", "HSE06 band edges of InSb, at listed points and over the zone, in our DFT code (2 atoms): 8 s on 16 vCPUs (AMD EPYC).", "HSE06 band edges of InSb over the zone, without and with spin–orbit coupling, each started from r²SCAN, in our DFT code (2 atoms): 74 s on 16 vCPUs (Intel Xeon)."]}